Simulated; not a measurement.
{"material": "I4/mmm VNi₃(101) on Pbca PdSe₂(001)", "family": "metals on semiconductors and insulators", "design": {"substrate": "PdSe2", "film": "VNi3", "fit": 1}, "method": "One abrupt interface between two stoichiometric slabs in vacuum, at 0 K, with the film strained to the substrate. Indices are on the axes of each space group's standard setting. Each crystal was relaxed beforehand in r²SCAN+rVV10 in VASP. The learned potential PET-MAD ranked its faces and endings, and with D3 chose the arrangement, and but for magnetic metals and some other magnets set the film's thinning and inner displacements and each slab's far face, which DFT holds as they are. r²SCAN+rVV10 in our DFT code (PAW, 480 eV, dipole correction) relaxed up to 6 Å on each side of the interface, and the same atoms of each slab alone, for up to three pairs of endings. The values are those of the pair with the highest work of separation less the cost of its two cuts, which is the potential's less what the bare slabs gain in DFT. Band edges are those of the unstrained bulk crystals in HSE06, plus any spin–orbit shift, lined up by the atoms' potentials in each slab's middle, and followed to the interface along any field there. The spin–orbit shifts of PdSe₂ are HSE06's own, on that build. They're how far the whole zone's edges move, against the mean potential, when the coupling is turned on.", "check_against_measurements": {"summary": "The barriers were compared with published measurements on 249 pairs, whatever face was measured and with a pair's two barriers related by its measured gap, and were 0.45 eV off for electrons and 0.53 for holes (root mean square), with the largest misses on wide gaps. Their differences between two substrates under one metal beat predicting none, though for electrons only narrowly without the gaps of over 5 eV, but those between two metals on one substrate didn't: they were 0.44 eV off against 0.38, though 70% of those measured at 0.2 eV or more had the right sign. The works were compared with those of 62 pairs, mostly from liquid drops on ceramics or glass and then raised by 28% (the median by which the solid metals' calculated surface energies exceed their liquids' measured surface tensions), and were 0.76 J/m² too high on average, most of all on nitrides, SiC and diamond, and their differences were worse than predicting none (1.04 against 0.54 J/m²). The dipole is unchecked. Where two metals' barriers were calculated to differ by 0.65 eV or more, the measured difference was typically a third of that, so a ranking of metals is the calculation's, and may not hold in real contacts. The 25 electron barriers that were calculated at 0.6 eV or less, with 1.5 eV or more for holes, were 0.5 eV too low on average. About a fifth of the library was added after this comparison: most of its magnets, ordered alloys and semimetals, every crystal of over 24 atoms, and those with Pr, Nd or a noble gas. Eleven electron barriers with those metals, seven of them Cr's, were then 0.77 eV off, or 0.43 without Cr on BN, which was 2.2 eV too low. Three more were stopped unfinished.", "properties": {"electron barrier": {"bar": "missed, with an error in a change of substrate of 0.63 eV, against a bar of 0.40 and 1.31 for predicting no change", "least_change_taken_as_resolved": "0.65 eV"}, "hole barrier": {"bar": "missed, with an error in a change of substrate of 0.80 eV, against a bar of 0.40 and 1.71 for predicting no change", "least_change_taken_as_resolved": "0.8 eV"}}, "failed": {"a barrier's change between two metals on one substrate": "an error of 0.44 eV, against a bar of 0.40 and 0.38 for predicting no change", "work of separation": "an error in a change of 1.04 J/m², against a bar of 0.45 and 0.54 for predicting no change"}}, "known_limit": "Against measurements of liquid metals on crystals with a gap, this method's works of separation did worse than predicting no change. They are those of ideal, clean faces, and can be many times the measured ones, above all on diamond, SiC and nitrides.", "warnings": ["Nothing tests how far the two crystals would react in time, or whether this interface could be grown. Other faces, endings or oxygen contents can give very different values."], "caution": "Some of these results are doubtful; see the notes after them.", "substrate": {"formula": "PdSe2", "space_group": "Pbca", "lattice_lengths_A": [5.777, 5.901, 7.745], "face": "(001)", "cells_in_the_ending": 1, "outer_planes_before_relaxing": "Se₂, Pd₂ at 0.7 Å, Se₂ at 1.4 Å", "on_the_relaxed_bare_face": "each element's outermost atom lies at a depth of 0.0 Å for Se and 0.8 Å for Pd", "hse06_gap_eV": 0.6, "r2scan_rvv10_gap_without_spin_orbit_coupling_eV": 0.07, "spin_orbit_coupling_included": true, "bare_ionisation_energy_eV": 5.09, "bare_electron_affinity_eV": 4.49}, "film": {"formula": "VNi3", "space_group": "I4/mmm", "lattice_lengths_A": [3.484, 3.484, 7.109], "face": "(101)", "cells_in_the_ending": 1, "outer_planes_before_relaxing": "V, Ni at 0.8 Å, Ni at 1.6 Å, Ni at 2.3 Å", "on_the_relaxed_bare_face": "each element's outermost atom lies at a depth of 0.0 Å for V and 0.5 Å for Ni", "note": "The lattice lengths are the unstrained crystal's, and the bare levels the strained film's.", "bare_work_function_eV": 3.68}, "fit": "7 cells of VNi₃(101) on 3 of PdSe₂(001), with [10-1] along [110], in 102.3 Å² and 220 atoms; the film is strained by +4.7% and +1.2% in the plane and −2.1% along its normal", "values": {"electron_barrier_eV": 0.23, "hole_barrier_eV": 0.37, "work_of_separation_J_per_m2": 3.21, "shortest_distance_across_A": 2.23, "interface_dipole_eV": -1.03}, "standard_errors": {"electron_barrier_eV": 0.2, "hole_barrier_eV": 0.2, "interface_dipole_eV": 0.2}, "definitions": {"electron_barrier_eV": "The substrate's conduction edge less the Fermi level.", "hole_barrier_eV": "The Fermi level less the substrate's valence edge.", "work_of_separation_J_per_m2": "The energy to part the interface into two relaxed slabs, with the film still strained.", "shortest_distance_across_A": "The shortest distance between an atom of the substrate and one of the film.", "interface_dipole_eV": "How far joining raises the film's levels against the substrate's, from where a common vacuum level puts them.", "standard_errors": "Rough allowances for tied endings, a field in a slab, charge in r²SCAN's bands or a semimetal's gap on the k-mesh. They aren't statistical, and leave out the method's own error."}, "search": ["the learned potential PET-MAD, with D3's dispersion, relaxed 48 placings of 3 pairs of endings, and has a work of separation of 3.56 J/m² for this one", "PdSe₂ ends, before relaxing and in one cell of its face, in Se₂, Pd₂ at 0.7 Å, Se₂ at 1.4 Å", "VNi₃ ends, before relaxing and in one cell of its face, in V, Ni at 0.8 Å, Ni at 1.6 Å, Ni at 2.3 Å"], "other_endings": ["in the same DFT with VNi₃ ending in Ni, V at 0.8 Å, Ni at 1.6 Å, Ni at 2.3 Å, which ranks 0.25 J/m² behind: electron barrier 0.24 eV, hole barrier 0.36 eV, dipole −0.05 eV and work of separation 2.90 J/m², with a bare work function of 4.67 eV for VNi₃ and Ni–Se nearest across (its joined cell's furthest atom, of Se, moved 1.76 Å; less sure, for charge in r²SCAN's own bands, a rearranged joined cell and the start of a reaction or of mixing)", "in the same DFT with VNi₃ ending in Ni, Ni at 0.8 Å, V at 1.6 Å, Ni at 2.3 Å, which ranks 0.59 J/m² behind: electron barrier 0.25 eV, hole barrier 0.35 eV, dipole −0.07 eV and work of separation 2.56 J/m², with a bare work function of 4.67 eV for VNi₃ and Ni–Se nearest across (its joined cell's furthest atom, of Se, moved 1.60 Å; less sure, for charge in r²SCAN's own bands, a rearranged joined cell and the start of a reaction or of mixing)"], "bonding": "shortest distance across 2.23 Å (Ni–Se, the film's atom first); contacts within 1.17 times their covalent radii and 0.7 Å of both atoms' shortest: Ni–Se 14.7 per nm² at 2.23–2.46 Å, V–Se 25.4 per nm² at 2.36–3.05 Å, V–Pd 5.9 per nm² at 2.79–2.99 Å", "structure": {"cell_A": [[5.777, 5.901, 0.0], [-11.554, 5.901, 0.0], [0.0, 0.0, 48.0]], "symbols": "Se Se Pd Pd Se Se Se Se Pd Pd Se Se Se Se Pd Pd Se Se Se Se Pd Pd Se Se Se Se Pd Pd Se Se Se Se Pd Pd Se Se Se Se Pd Pd Se Se Se Se Pd Pd Se Se Se Se Pd Pd Se Se Se Se Pd Pd Se Se Se Se Pd Pd Se Se Se Se Pd Pd Se Se Se Se Pd Pd Se Se Se Se Pd Pd Se Se Se Se Pd Pd Se Se Se Se Pd Pd Se Se Se Se Pd Pd Se Se Se Se Pd Pd Se Se Ni Ni Ni V Ni Ni Ni V Ni Ni Ni V Ni Ni Ni V Ni Ni Ni V Ni Ni Ni V Ni Ni Ni V Ni Ni Ni V Ni Ni Ni V Ni Ni Ni V Ni Ni Ni V Ni Ni Ni V Ni Ni Ni V Ni Ni Ni V Ni Ni Ni V Ni Ni Ni V Ni Ni Ni V Ni Ni Ni V Ni Ni Ni V Ni Ni Ni V Ni Ni Ni V Ni Ni Ni V Ni Ni Ni V Ni Ni Ni V Ni Ni Ni V Ni Ni Ni V Ni Ni Ni V Ni Ni Ni V", "substrate_atoms": 108, "positions_from_the_learned_potential_A": [[-6.41, 5.23, 7.38], [-2.25, 8.18, 7.38], [-2.86, 5.94, 8.17], [-5.8, 8.89, 8.17], [-5.13, 6.62, 8.83], [-3.52, 9.57, 8.83], [-2.25, 6.59, 11.19], [-6.42, 3.64, 11.19], [-5.78, 5.9, 11.9], [-2.89, 8.85, 11.9], [-9.31, 5.2, 12.62], [-5.13, 8.15, 12.62], [-6.42, 5.2, 15.05], [-2.24, 8.15, 15.05], [-2.89, 5.9, 15.77], [-5.78, 8.85, 15.77], [-5.13, 6.6, 16.49], [-3.53, 9.55, 16.49], [-2.24, 6.6, 18.92], [-6.42, 3.65, 18.92], [-5.78, 5.9, 19.64], [-2.89, 8.85, 19.64], [-9.31, 5.2, 20.36], [-5.13, 8.15, 20.36], [-6.42, 5.2, 22.79], [-2.24, 8.15, 22.79], [-2.89, 5.9, 23.51], [-5.78, 8.85, 23.51], [-5.08, 6.59, 24.25], [-3.61, 9.58, 24.05], [-3.43, 7.11, 27.84], [-0.88, 9.11, 26.29], [-5.63, 5.63, 26.55], [-3.46, 9.17, 26.39], [-8.84, 5.16, 28.26], [-6.24, 7.27, 28.91], [-6.41, 11.13, 7.38], [-8.03, 8.18, 7.38], [-8.64, 5.94, 8.17], [-0.02, 2.99, 8.17], [0.64, 0.72, 8.83], [2.25, 3.67, 8.83], [-8.02, 6.59, 11.19], [-6.42, 9.54, 11.19], [0.0, 0.0, 11.9], [2.89, 2.95, 11.9], [2.24, 5.2, 12.62], [0.65, 2.25, 12.62], [-6.42, 11.1, 15.05], [-8.02, 8.15, 15.05], [-8.67, 5.9, 15.77], [-0.0, 2.95, 15.77], [0.65, 0.7, 16.49], [2.24, 3.65, 16.49], [-8.02, 6.6, 18.92], [-6.42, 9.55, 18.92], [0.0, 0.0, 19.64], [2.89, 2.95, 19.64], [2.24, 5.2, 20.36], [0.65, 2.25, 20.36], [-6.42, 11.1, 22.79], [-8.02, 8.15, 22.79], [-8.67, 5.9, 23.51], [-0.0, 2.95, 23.51], [0.61, 0.72, 24.24], [2.27, 3.64, 24.31], [-7.89, 6.42, 25.96], [-5.85, 9.77, 27.02], [-0.26, 0.33, 26.55], [-8.24, 8.65, 26.7], [3.01, 4.09, 28.8], [0.89, 1.96, 27.98], [-0.63, 5.23, 7.38], [-2.25, 2.28, 7.38], [2.92, 5.94, 8.17], [-5.8, 2.99, 8.17], [0.64, 6.62, 8.83], [-3.52, 3.67, 8.83], [3.53, 6.59, 11.19], [-0.64, 3.64, 11.19], [-0.0, 5.9, 11.9], [-2.89, 2.95, 11.9], [-3.53, 5.2, 12.62], [0.65, 8.15, 12.62], [-0.65, 5.2, 15.05], [-2.24, 2.25, 15.05], [2.89, 5.9, 15.77], [-5.78, 2.95, 15.77], [0.65, 6.6, 16.49], [-3.53, 3.65, 16.49], [3.53, 6.6, 18.92], [-0.65, 3.65, 18.92], [-0.0, 5.9, 19.64], [-2.89, 2.95, 19.64], [-3.53, 5.2, 20.36], [0.65, 8.15, 20.36], [-0.65, 5.2, 22.79], [-2.24, 2.25, 22.79], [2.89, 5.9, 23.51], [-5.78, 2.95, 23.51], [0.61, 6.57, 24.31], [-3.55, 3.66, 24.29], [3.36, 7.07, 27.42], [-1.58, 4.37, 27.93], [-0.93, 6.68, 26.74], [-3.81, 3.45, 26.79], [-5.13, 4.07, 28.85], [0.61, 6.47, 28.77], [-5.11, 3.2, 40.62], [-1.05, 7.33, 40.03], [-6.91, 3.9, 39.28], [-2.79, 8.1, 38.59], [-0.38, 8.03, 37.75], [-6.23, 4.59, 37.03], [-2.16, 8.75, 36.27], [0.27, 8.71, 35.53], [-1.45, 6.95, 34.76], [-1.51, 9.43, 34.01], [-4.86, 3.48, 33.26], [-0.83, 7.65, 32.5], [-6.61, 4.15, 31.76], [-2.55, 8.35, 30.89], [-0.14, 8.2, 30.24], [-3.35, 2.28, 29.36], [-3.46, 7.41, 40.62], [-5.18, 5.65, 40.03], [-5.25, 8.11, 39.28], [-6.92, 6.41, 38.59], [-4.51, 6.35, 37.75], [-4.58, 8.81, 37.03], [-6.29, 7.07, 36.27], [-3.86, 7.03, 35.53], [-5.58, 5.27, 34.76], [-5.63, 7.75, 33.97], [-3.23, 7.69, 33.22], [-4.92, 5.94, 32.48], [-4.96, 8.48, 31.65], [-6.7, 6.65, 31.04], [-4.26, 6.65, 30.18], [-1.82, 6.4, 29.47], [-7.58, 5.73, 40.62], [-3.53, 9.86, 40.03], [-9.38, 6.43, 39.28], [-5.27, 10.62, 38.59], [-8.64, 4.66, 37.75], [-8.71, 7.12, 37.03], [-10.42, 5.38, 36.27], [-7.98, 5.34, 35.53], [-3.93, 9.48, 34.76], [-9.76, 6.06, 34.0], [-7.37, 5.98, 33.24], [-3.3, 10.13, 32.51], [-9.14, 6.78, 31.71], [-5.08, 10.9, 30.85], [-8.38, 4.9, 30.43], [-1.78, 9.01, 28.57], [-5.93, 9.94, 40.62], [-7.65, 8.18, 40.03], [3.82, 4.74, 39.28], [2.16, 3.04, 38.59], [-6.99, 8.88, 37.75], [4.5, 5.44, 37.03], [2.79, 3.69, 36.27], [-6.33, 9.55, 35.53], [-8.06, 7.8, 34.76], [3.46, 4.37, 33.99], [-5.69, 10.21, 33.23], [-7.39, 8.46, 32.49], [4.14, 5.09, 31.72], [2.36, 3.31, 31.02], [-6.79, 9.21, 30.21], [-4.48, 9.15, 29.09], [1.5, 2.35, 40.62], [-0.23, 0.59, 40.03], [-0.3, 3.05, 39.28], [-1.97, 1.35, 38.59], [0.44, 1.29, 37.75], [0.37, 3.75, 37.03], [-1.34, 2.01, 36.27], [1.09, 1.97, 35.53], [5.15, 6.11, 34.76], [-0.68, 2.68, 33.99], [1.73, 2.63, 33.26], [0.04, 0.87, 32.51], [-0.02, 3.38, 31.71], [-1.76, 1.6, 30.97], [0.58, 1.54, 30.26], [-8.67, 7.4, 29.38], [3.15, 6.57, 40.62], [1.42, 4.8, 40.03], [1.35, 7.27, 39.28], [-0.32, 5.57, 38.59], [2.09, 5.51, 37.75], [-3.76, 2.06, 37.03], [0.31, 6.22, 36.27], [2.74, 6.18, 35.53], [1.02, 4.42, 34.76], [0.96, 6.91, 34.0], [3.39, 6.84, 33.26], [1.7, 5.11, 32.56], [1.66, 7.62, 31.75], [-0.04, 5.81, 31.07], [2.33, 5.79, 30.31], [4.7, 5.92, 29.26], [-0.98, 4.88, 40.62], [-2.7, 3.12, 40.03], [-2.78, 5.58, 39.28], [-4.44, 3.88, 38.59], [-2.04, 3.82, 37.75], [-2.1, 6.28, 37.03], [-3.81, 4.54, 36.27], [-1.38, 4.5, 35.53], [-3.1, 2.74, 34.76], [-3.16, 5.23, 34.01], [-0.76, 5.15, 33.27], [-2.47, 3.44, 32.5], [-2.5, 5.9, 31.71], [-4.21, 4.2, 30.97], [-1.82, 4.02, 30.26], [0.5, 3.98, 29.35]], "relaxed_positions_A": [[-6.41, 5.23, 7.38], [-2.25, 8.18, 7.38], [-2.86, 5.94, 8.17], [-5.8, 8.89, 8.17], [-5.13, 6.62, 8.83], [-3.52, 9.57, 8.83], [-2.25, 6.59, 11.19], [-6.42, 3.64, 11.19], [-5.78, 5.9, 11.9], [-2.89, 8.85, 11.9], [-9.31, 5.2, 12.62], [-5.13, 8.15, 12.62], [-6.42, 5.2, 15.05], [-2.24, 8.15, 15.05], [-2.89, 5.9, 15.77], [-5.78, 8.85, 15.77], [-5.13, 6.6, 16.49], [-3.53, 9.55, 16.49], [-2.24, 6.6, 18.92], [-6.42, 3.65, 18.92], [-5.78, 5.9, 19.64], [-2.89, 8.85, 19.64], [-9.31, 5.2, 20.36], [-5.13, 8.15, 20.36], [-6.42, 5.2, 22.79], [-2.24, 8.15, 22.79], [-2.89, 5.9, 23.51], [-5.78, 8.85, 23.51], [-5.08, 6.59, 24.29], [-3.6, 9.58, 24.08], [-3.42, 7.11, 27.92], [-0.97, 9.02, 26.27], [-5.62, 5.41, 26.5], [-3.49, 9.1, 26.4], [-8.82, 5.09, 28.26], [-6.22, 7.27, 28.96], [-6.41, 11.13, 7.38], [-8.03, 8.18, 7.38], [-8.64, 5.94, 8.17], [-0.02, 2.99, 8.17], [0.64, 0.72, 8.83], [2.25, 3.67, 8.83], [-8.02, 6.59, 11.19], [-6.42, 9.54, 11.19], [0.0, 0.0, 11.9], [2.89, 2.95, 11.9], [2.24, 5.2, 12.62], [0.65, 2.25, 12.62], [-6.42, 11.1, 15.05], [-8.02, 8.15, 15.05], [-8.67, 5.9, 15.77], [0.0, 2.95, 15.77], [0.65, 0.7, 16.49], [2.24, 3.65, 16.49], [-8.02, 6.6, 18.92], [-6.42, 9.55, 18.92], [0.0, 0.0, 19.64], [2.89, 2.95, 19.64], [2.24, 5.2, 20.36], [0.65, 2.25, 20.36], [-6.42, 11.1, 22.79], [-8.02, 8.15, 22.79], [-8.67, 5.9, 23.51], [0.0, 2.95, 23.51], [0.6, 0.72, 24.27], [2.28, 3.64, 24.32], [-7.82, 6.44, 25.97], [-5.86, 9.73, 27.0], [-0.27, 0.33, 26.62], [-8.32, 8.59, 26.88], [3.07, 4.13, 28.9], [0.95, 1.94, 28.02], [-0.63, 5.23, 7.38], [-2.25, 2.28, 7.38], [2.92, 5.94, 8.17], [-5.8, 2.99, 8.17], [0.64, 6.62, 8.83], [-3.52, 3.67, 8.83], [3.53, 6.59, 11.19], [-0.64, 3.64, 11.19], [0.0, 5.9, 11.9], [-2.89, 2.95, 11.9], [-3.53, 5.2, 12.62], [0.65, 8.15, 12.62], [-0.65, 5.2, 15.05], [-2.24, 2.25, 15.05], [2.89, 5.9, 15.77], [-5.78, 2.95, 15.77], [0.65, 6.6, 16.49], [-3.53, 3.65, 16.49], [3.53, 6.6, 18.92], [-0.65, 3.65, 18.92], [0.0, 5.9, 19.64], [-2.89, 2.95, 19.64], [-3.53, 5.2, 20.36], [0.65, 8.15, 20.36], [-0.65, 5.2, 22.79], [-2.24, 2.25, 22.79], [2.89, 5.9, 23.51], [-5.78, 2.95, 23.51], [0.61, 6.58, 24.34], [-3.56, 3.68, 24.29], [3.33, 7.1, 27.35], [-1.53, 4.39, 27.98], [-0.6, 6.62, 26.74], [-3.68, 3.38, 26.74], [-5.06, 4.04, 28.79], [0.68, 6.5, 28.91], [-5.08, 3.2, 40.67], [-1.02, 7.34, 40.09], [-6.87, 3.9, 39.33], [-2.76, 8.1, 38.64], [-0.35, 8.04, 37.81], [-6.2, 4.6, 37.08], [-2.13, 8.76, 36.32], [0.3, 8.72, 35.58], [-1.42, 6.96, 34.81], [-1.48, 9.45, 34.06], [-4.83, 3.49, 33.3], [-0.81, 7.67, 32.53], [-6.59, 4.16, 31.81], [-2.51, 8.37, 30.94], [-0.1, 8.27, 30.29], [-3.26, 2.29, 29.34], [-3.43, 7.42, 40.67], [-5.15, 5.65, 40.09], [-5.22, 8.12, 39.33], [-6.89, 6.42, 38.64], [-4.48, 6.36, 37.81], [-4.55, 8.81, 37.08], [-6.26, 7.07, 36.32], [-3.83, 7.03, 35.58], [-5.55, 5.27, 34.81], [-5.6, 7.75, 34.01], [-3.2, 7.69, 33.27], [-4.88, 5.94, 32.51], [-4.93, 8.49, 31.7], [-6.65, 6.67, 31.1], [-4.21, 6.7, 30.22], [-1.79, 6.4, 29.47], [-7.55, 5.73, 40.67], [-3.5, 9.87, 40.09], [-9.35, 6.43, 39.33], [-5.24, 10.63, 38.64], [-8.61, 4.67, 37.81], [-8.68, 7.13, 37.08], [-10.39, 5.39, 36.32], [-7.95, 5.35, 35.58], [-3.9, 9.49, 34.81], [-9.73, 6.07, 34.05], [-7.34, 5.98, 33.29], [-3.27, 10.14, 32.54], [-9.1, 6.76, 31.76], [-5.04, 10.91, 30.88], [-8.32, 4.9, 30.42], [-1.73, 8.96, 28.55], [-5.9, 9.95, 40.67], [-7.62, 8.18, 40.09], [3.85, 4.75, 39.33], [2.19, 3.04, 38.64], [-6.96, 8.88, 37.81], [4.53, 5.44, 37.08], [2.82, 3.7, 36.32], [-6.3, 9.56, 35.58], [-8.02, 7.8, 34.81], [3.49, 4.37, 34.05], [-5.65, 10.22, 33.27], [-7.38, 8.46, 32.54], [4.18, 5.08, 31.78], [2.4, 3.33, 31.03], [-6.76, 9.18, 30.29], [-4.5, 9.13, 29.06], [1.53, 2.36, 40.67], [-0.2, 0.6, 40.09], [-0.27, 3.06, 39.33], [-1.94, 1.36, 38.64], [0.47, 1.3, 37.81], [0.4, 3.76, 37.08], [-1.31, 2.02, 36.32], [1.12, 1.97, 35.58], [5.18, 6.12, 34.81], [-0.65, 2.69, 34.03], [1.76, 2.64, 33.29], [0.07, 0.86, 32.54], [0.0, 3.4, 31.75], [-1.71, 1.62, 31.02], [0.63, 1.58, 30.31], [-8.65, 7.28, 29.43], [3.18, 6.58, 40.67], [1.45, 4.81, 40.09], [1.38, 7.28, 39.33], [-0.29, 5.57, 38.64], [2.12, 5.51, 37.81], [-3.73, 2.07, 37.08], [0.34, 6.23, 36.32], [2.77, 6.19, 35.58], [1.05, 4.43, 34.81], [0.99, 6.92, 34.04], [3.41, 6.84, 33.31], [1.72, 5.09, 32.61], [1.7, 7.64, 31.79], [0.01, 5.85, 31.12], [2.41, 5.84, 30.39], [4.79, 5.94, 29.34], [-0.95, 4.89, 40.67], [-2.67, 3.13, 40.09], [-2.75, 5.59, 39.33], [-4.41, 3.89, 38.64], [-2.01, 3.83, 37.81], [-2.07, 6.29, 37.08], [-3.78, 4.54, 36.32], [-1.35, 4.5, 35.58], [-3.07, 2.75, 34.81], [-3.12, 5.24, 34.05], [-0.73, 5.16, 33.31], [-2.46, 3.45, 32.53], [-2.47, 5.91, 31.74], [-4.21, 4.22, 30.97], [-1.79, 4.03, 30.31], [0.5, 3.99, 29.37]], "largest_force_eV_per_A": 0.059}, "notes_on_the_results": {"warnings": ["The Fermi level has reached r²SCAN's own valence band, whose carriers hold it back, so the barriers are less sure. The edges are read just behind the relaxed atoms.", "The joined cell has rearranged, moving an atom of Se in PdSe₂ by 2.0 Å and an atom of V in VNi₃ by 2.4 Å, and another search could end elsewhere.", "The crystals have begun to react or mix, and the values include that. These atoms have lost at least half of their shortest bonds to their own crystal, and are bonded to the other: 3 Se of PdSe₂ (from Pd to Ni) and 1 V of VNi₃ (from Ni to Se).", "The comparison with measurements had no search of the whole zone, and took every spin–orbit shift from r²SCAN, so it doesn't test how the edges of PdSe₂ are found here."]}, "run_times": ["structure search with the learned potential PET-MAD and D3 (220 atoms): 535 s on 16 vCPUs (AMD EPYC).", "r²SCAN+rVV10 potentials and edges of a bulk crystal in our DFT code (12 atoms): 7 s on 16 vCPUs (AMD EPYC).", "HSE06 band edges of a bulk crystal in our DFT code (12 atoms): 19 s on 16 vCPUs (AMD EPYC).", "r²SCAN+rVV10 relaxation of a slab in our DFT code, 7 runs (108 to 220 atoms): 100 to 2,625 s each on 16 vCPUs (AMD EPYC, Intel Xeon).", "r²SCAN+rVV10 single point of a slab in our DFT code, 3 runs (220 atoms): 826 to 1,116 s each on 60 vCPUs (AMD EPYC, Intel Xeon).", "r²SCAN+rVV10 single point of a slab in our DFT code, 4 runs (108 to 112 atoms): 256 to 404 s each on 16 vCPUs (Intel Xeon).", "HSE06 band edges of PdSe₂, at listed points and over the zone, in our DFT code (12 atoms): 21 s on 16 vCPUs (AMD EPYC).", "HSE06 band edges of PdSe₂ over the zone, without and with spin–orbit coupling, each started from r²SCAN, in our DFT code (12 atoms): 339 s on 16 vCPUs (Intel Xeon)."]}